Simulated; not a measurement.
{"formula": "Y3Rh2Ir7", "space_group": "R-3m", "property": "Bader charges", "method": {"name": "r²SCAN, with Bader's analysis of the density", "program": "our DFT code", "known_error": "In our tests on over 100 crystals, our DFT code's and VASP's mean charges of an element differed by 0.01 e in the median, and by about 0.3 e at most, in perchlorates, where our DFT code's match a calculation with all the electrons."}, "notes": ["Sites are numbered by element in the order of the structure's list, and are given only where an element's atoms differ by 0.05 e or more.", "A Bader charge is not an oxidation state: in a salt it's usually smaller, and in an alloy it also counts how the atoms share the space.", "Our own script averages the atoms' charges, and gives any maximum of the density on a bond between two like atoms of a non-metal or metalloid to those atoms.", "Electrons between the atoms, as in an electride, count as an atom's unless the density has a maximum there.", "The values leave out spin–orbit coupling."], "values": {"mean_charges_e": {"Y": 1.8, "Rh": -0.28, "Ir": -0.69}, "charges_of_unlike_sites_e": {"Y1": 1.86, "Y2": 1.77, "Ir1": -0.83, "Ir2": -0.67}, "mean_basin_volumes_Å3": {"Y": 14.1, "Rh": 15.9, "Ir": 19.2}}, "structure": {"cell": {"a": 5.259, "c": 26.166}, "sites": [["Y", "3a", 0, 0, 0], ["Y", "6c", 0, 0, 0.1393], ["Rh", "6c", 0, 0, 0.3328], ["Ir", "3b", 0, 0, 0.5], ["Ir", "18h", 0.167, 0.833, 0.2513]], "relaxed_in": "r²SCAN", "starting_structure": "a guess, made by putting other elements into another crystal's structure, and relaxing or resizing it with learned potentials"}, "ground_state": {"method": "r²SCAN", "program": "our DFT code", "energy_above_hull_meV_per_atom": 0, "magnetic_order": "none"}, "run_times": {"this_property": ["Our DFT code, r²SCAN single point with Bader charges (12 atoms, 500 k-points): 41 s on 4 vCPUs (AMD EPYC)."]}}